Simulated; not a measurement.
{"material": "P4₂/mnm IrO₂(100) on P2₁2₁2₁ Ag₂GeO₃(011)", "family": "metals on semiconductors and insulators", "design": {"substrate": "Ag2GeO3", "film": "IrO2", "fit": 1}, "method": "One abrupt interface between two stoichiometric slabs in vacuum, at 0 K, with the film strained to the substrate. Indices are on the axes of each space group's standard setting. Each crystal was relaxed beforehand in r²SCAN+rVV10 in VASP. The learned potential PET-MAD ranked its faces and endings, and with D3 chose the arrangement, and but for magnetic metals and some other magnets set the film's thinning and inner displacements and each slab's far face, which DFT holds as they are. r²SCAN+rVV10 in our DFT code (PAW, 480 eV, dipole correction) relaxed up to 6 Å on each side of the interface, and the same atoms of each slab alone, for up to three pairs of endings. The values are those of the pair with the highest work of separation less the cost of its two cuts, which is the potential's less what the bare slabs gain in DFT. Band edges are those of the unstrained bulk crystals in HSE06, plus any spin–orbit shift from r²SCAN in VASP, lined up by the atoms' potentials in each slab's middle, and followed to the interface along any field there.", "check_against_measurements": {"summary": "The barriers were compared with published measurements on 249 pairs, whatever face was measured and with a pair's two barriers related by its measured gap, and were 0.45 eV off for electrons and 0.53 for holes (root mean square), with the largest misses on wide gaps. Their differences between two substrates under one metal beat predicting none, though for electrons only narrowly without the gaps of over 5 eV, but those between two metals on one substrate didn't: they were 0.44 eV off against 0.38, though 70% of those measured at 0.2 eV or more had the right sign. The works were compared with those of 62 pairs, mostly from liquid drops on ceramics or glass and then raised by 28% (the median by which the solid metals' calculated surface energies exceed their liquids' measured surface tensions), and were 0.76 J/m² too high on average, most of all on nitrides, SiC and diamond, and their differences were worse than predicting none (1.04 against 0.54 J/m²). The dipole is unchecked. Where two metals' barriers were calculated to differ by 0.65 eV or more, the measured difference was typically a third of that, so a ranking of metals is the calculation's, and may not hold in real contacts. The 25 electron barriers that were calculated at 0.6 eV or less, with 1.5 eV or more for holes, were 0.5 eV too low on average. About a fifth of the library was added after this comparison: most of its magnets, ordered alloys and semimetals, every crystal of over 24 atoms, and those with Pr, Nd or a noble gas. Eleven electron barriers with those metals, seven of them Cr's, were then 0.77 eV off, or 0.43 without Cr on BN, which was 2.2 eV too low. Three more were stopped unfinished.", "properties": {"electron barrier": {"bar": "missed, with an error in a change of substrate of 0.63 eV, against a bar of 0.40 and 1.31 for predicting no change", "least_change_taken_as_resolved": "0.65 eV"}, "hole barrier": {"bar": "missed, with an error in a change of substrate of 0.80 eV, against a bar of 0.40 and 1.71 for predicting no change", "least_change_taken_as_resolved": "0.8 eV"}}, "failed": {"a barrier's change between two metals on one substrate": "an error of 0.44 eV, against a bar of 0.40 and 0.38 for predicting no change", "work of separation": "an error in a change of 1.04 J/m², against a bar of 0.45 and 0.54 for predicting no change"}}, "known_limit": "An outer plane is only partly filled on Ag₂GeO₃(011) (which keeps Ag of a plane of Ag₂). Such a face's bare levels may be far from a real surface's, and so may the line-up where the crystals hardly bond. Against measurements of liquid metals on crystals with a gap, this method's works of separation did worse than predicting no change. They are those of ideal, clean faces, and can be many times the measured ones, above all on diamond, SiC and nitrides.", "warnings": ["Nothing tests whether the two crystals would react, or whether this interface could be grown. Other faces, endings or oxygen contents can give very different values."], "caution": "Some of these results are doubtful; see the notes after them.", "substrate": {"formula": "Ag2GeO3", "space_group": "P2_12_12_1", "lattice_lengths_A": [4.652, 6.931, 10.489], "face": "(011)", "cells_in_the_ending": 1, "outer_planes_before_relaxing": "Ag, AgO at 0.6 Å, O₂ at 1.1 Å, Ag at 1.4 Å", "hse06_gap_eV": 1.24, "r2scan_rvv10_gap_without_spin_orbit_coupling_eV": 0.4, "spin_orbit_coupling_included": true, "bare_ionisation_energy_eV": 6.29, "bare_electron_affinity_eV": 5.05}, "film": {"formula": "IrO2", "space_group": "P4_2/mnm", "lattice_lengths_A": [4.47, 4.47, 3.159], "face": "(100)", "cells_in_the_ending": 1, "outer_planes_before_relaxing": "O, Ir at 0.9 Å, O at 1.7 Å, O at 2.2 Å", "note": "The lattice lengths are the unstrained crystal's, and the bare levels the strained film's.", "bare_work_function_eV": 6.24}, "fit": "4 cells of IrO₂(100) on 1 of Ag₂GeO₃(011), with [010] along [100], in 58.5 Å² and 168 atoms; the film is strained by +4.1% and −0.5% in the plane and −2.8% along its normal", "values": {"electron_barrier_eV": 0.13, "hole_barrier_eV": 1.11, "work_of_separation_J_per_m2": 1.89, "shortest_distance_across_A": 1.99, "interface_dipole_eV": 1.06}, "standard_errors": {"electron_barrier_eV": 0.2, "hole_barrier_eV": 0.2, "interface_dipole_eV": 0.2}, "definitions": {"electron_barrier_eV": "The substrate's conduction edge less the Fermi level.", "hole_barrier_eV": "The Fermi level less the substrate's valence edge.", "work_of_separation_J_per_m2": "The energy to part the interface into two relaxed slabs, with the film still strained.", "shortest_distance_across_A": "The shortest distance between an atom of the substrate and one of the film.", "interface_dipole_eV": "How far joining raises the film's levels against the substrate's, from where a common vacuum level puts them.", "standard_errors": "Rough allowances for tied endings, a field in a slab, charge in r²SCAN's bands or a semimetal's gap on the k-mesh. They aren't statistical, and leave out the method's own error."}, "search": ["the learned potential PET-MAD, with D3's dispersion, relaxed 48 placings of 3 pairs of endings, and has a work of separation of 1.63 J/m² for this one", "Ag₂GeO₃ ends, before relaxing and in one cell of its face, in Ag, AgO at 0.6 Å, O₂ at 1.1 Å, Ag at 1.4 Å", "IrO₂ ends, before relaxing and in one cell of its face, in O, Ir at 0.9 Å, O at 1.7 Å, O at 2.2 Å"], "other_endings": ["in the same DFT with Ag₂GeO₃ ending in Ag, Ag at 0.5 Å, O at 1.2 Å, O₂ at 1.6 Å, which ranks 0.87 J/m² behind: electron barrier 0.57 eV, hole barrier 0.67 eV, dipole +1.38 eV and work of separation 1.05 J/m² (its joined cell's furthest atom, of Ag, moved 0.52 Å; less sure, for charge in r²SCAN's own bands and a rearranged bare slab)", "in the same DFT with Ag₂GeO₃ ending in Ag, Ag at 0.5 Å, O at 1.2 Å, O₂ at 1.6 Å, which ranks 1.13 J/m² behind: electron barrier 0.53 eV, hole barrier 0.71 eV, dipole +1.45 eV and work of separation 0.79 J/m² (its joined cell's furthest atom, of Ag, moved 1.04 Å)"], "bonding": "shortest distance across 1.99 Å (Ir–O, the film's atom first); contacts within 1.17 times their covalent radii and 0.7 Å of both atoms' shortest: Ir–O 5.1 per nm² at 1.99–2.13 Å, O–Ag 5.1 per nm² at 1.99–2.26 Å, O–Ge 1.7 per nm² at 2.05 Å, Ir–Ag 1.7 per nm² at 2.60 Å", "structure": {"cell_A": [[4.652, 0.0, 0.0], [0.0, 12.572, 0.0], [0.0, 0.0, 50.4]], "symbols": "Ag Ag O O O Ag Ge O Ag O Ge O O Ge O Ag O Ge Ag O O O Ag Ag Ag Ag O O O Ag Ge O Ag O Ge O O Ge O Ag O Ge Ag O O O Ag Ag Ag Ag O O O Ag Ge O Ag O Ge O O Ge O Ag O Ge Ag O O O Ag Ag Ag Ag O O O Ag Ge O Ag O Ge O O Ge O Ag O Ge Ag O O O Ag Ag O Ir O O Ir O O Ir O O Ir O O Ir O O Ir O O Ir O O Ir O O Ir O O Ir O O Ir O O Ir O O Ir O O Ir O O Ir O O Ir O O Ir O O Ir O O Ir O O Ir O O Ir O O Ir O O Ir O O Ir O", "substrate_atoms": 96, "positions_from_the_learned_potential_A": [[0.37, 7.54, 7.51], [4.45, 2.34, 7.62], [4.19, 12.02, 7.6], [1.03, 9.47, 7.71], [0.35, 5.51, 7.7], [2.63, 0.51, 8.41], [0.16, 10.71, 8.53], [3.23, 3.9, 8.94], [2.47, 7.94, 9.03], [1.3, 1.93, 9.25], [4.41, 5.2, 9.28], [1.28, 11.47, 9.73], [3.65, 9.9, 9.67], [2.09, 3.23, 10.11], [3.69, 6.48, 10.25], [4.49, 0.91, 10.65], [0.92, 4.5, 10.46], [2.45, 10.63, 10.77], [0.42, 7.95, 11.1], [2.88, 2.67, 11.54], [3.24, 11.9, 11.68], [1.73, 9.46, 11.81], [2.41, 6.06, 12.13], [1.9, 0.74, 12.62], [4.23, 3.88, 12.65], [0.09, 11.12, 13.11], [3.96, 7.63, 13.34], [0.93, 5.25, 13.67], [0.69, 2.04, 13.8], [2.75, 9.23, 14.07], [0.11, 6.58, 14.46], [3.37, 0.17, 14.72], [2.24, 3.74, 14.77], [1.4, 10.7, 14.94], [4.55, 1.42, 15.21], [1.29, 7.52, 15.43], [3.61, 5.85, 15.63], [2.22, 11.95, 15.85], [3.72, 2.67, 16.12], [4.56, 9.64, 16.28], [1.04, 0.63, 16.34], [2.43, 6.79, 16.59], [0.42, 4.15, 16.98], [3.01, 11.34, 17.26], [3.25, 8.12, 17.38], [1.64, 5.74, 17.71], [2.41, 2.25, 17.95], [1.9, 9.49, 18.4], [4.23, 0.06, 18.44], [0.09, 7.3, 18.89], [3.96, 3.81, 19.13], [0.93, 1.43, 19.46], [0.69, 10.79, 19.58], [2.75, 5.41, 19.86], [0.11, 2.76, 20.25], [3.37, 8.92, 20.5], [2.24, 12.49, 20.56], [1.4, 6.88, 20.72], [4.55, 10.17, 20.99], [1.29, 3.7, 21.21], [3.61, 2.03, 21.41], [2.22, 8.13, 21.63], [3.72, 11.42, 21.9], [4.56, 5.81, 22.07], [1.04, 9.38, 22.12], [2.43, 2.97, 22.37], [0.42, 0.33, 22.77], [3.01, 7.51, 23.04], [3.25, 4.3, 23.17], [1.64, 1.92, 23.49], [2.41, 11.0, 23.73], [1.9, 5.67, 24.19], [4.23, 8.81, 24.22], [0.1, 3.56, 24.8], [4.1, 12.53, 24.96], [0.97, 10.12, 25.3], [4.6, 6.28, 24.9], [2.65, 1.52, 25.51], [0.26, 11.52, 26.11], [3.98, 4.78, 27.31], [2.42, 8.83, 26.37], [1.7, 3.22, 26.67], [4.6, 6.32, 26.62], [1.5, 12.38, 27.03], [3.8, 10.95, 27.38], [2.28, 4.52, 27.69], [4.07, 7.8, 27.34], [4.43, 2.16, 27.33], [1.65, 6.11, 27.15], [2.68, 11.92, 28.37], [0.65, 9.26, 28.44], [1.88, 4.48, 29.41], [2.74, 1.08, 28.85], [1.91, 10.75, 29.45], [1.27, 6.85, 29.46], [1.12, 2.17, 29.57], [1.43, 4.35, 42.89], [0.91, 5.92, 41.88], [4.65, 4.35, 41.02], [2.4, 5.92, 40.67], [3.2, 4.35, 39.73], [4.06, 5.92, 38.84], [1.75, 4.35, 38.42], [0.88, 5.92, 37.54], [4.64, 4.35, 36.71], [2.31, 5.92, 36.2], [3.2, 4.34, 35.36], [4.08, 5.91, 34.52], [1.76, 4.33, 34.03], [0.87, 5.9, 33.2], [4.62, 4.34, 32.33], [2.3, 5.91, 31.89], [3.21, 4.39, 30.96], [3.97, 6.01, 30.13], [1.43, 7.49, 42.89], [0.91, 9.06, 41.88], [4.65, 7.49, 41.02], [2.4, 9.06, 40.67], [3.2, 7.49, 39.73], [4.06, 9.06, 38.84], [1.75, 7.49, 38.42], [0.88, 9.06, 37.54], [4.64, 7.49, 36.71], [2.31, 9.06, 36.2], [3.2, 7.49, 35.37], [4.08, 9.06, 34.52], [1.75, 7.49, 34.05], [0.86, 9.07, 33.21], [0.05, 7.48, 32.34], [2.26, 9.07, 31.87], [3.15, 7.51, 31.08], [3.91, 9.02, 30.17], [1.43, 10.64, 42.89], [0.91, 12.21, 41.88], [4.65, 10.63, 41.02], [2.4, 12.21, 40.67], [3.2, 10.64, 39.73], [4.06, 12.21, 38.84], [1.75, 10.63, 38.42], [0.88, 12.21, 37.54], [4.64, 10.63, 36.71], [2.31, 12.2, 36.2], [3.2, 10.64, 35.36], [4.1, 12.2, 34.5], [1.77, 10.65, 34.02], [0.89, 12.22, 33.15], [4.63, 10.63, 32.34], [2.34, 12.23, 31.77], [3.19, 10.61, 31.0], [4.06, 12.07, 29.99], [1.43, 1.21, 42.89], [0.91, 2.78, 41.88], [4.65, 1.21, 41.02], [2.4, 2.78, 40.67], [3.2, 1.21, 39.73], [4.06, 2.78, 38.84], [1.75, 1.21, 38.42], [0.88, 2.78, 37.54], [4.64, 1.2, 36.71], [2.31, 2.77, 36.2], [3.21, 1.2, 35.35], [4.1, 2.77, 34.51], [1.77, 1.21, 34.0], [0.88, 2.77, 33.16], [4.59, 1.21, 32.35], [2.33, 2.77, 31.78], [3.32, 1.18, 30.84], [3.93, 2.89, 30.0]], "relaxed_positions_A": [[0.37, 7.54, 7.51], [4.45, 2.34, 7.62], [4.19, 12.02, 7.6], [1.03, 9.47, 7.71], [0.35, 5.51, 7.7], [2.63, 0.51, 8.41], [0.16, 10.71, 8.53], [3.23, 3.9, 8.94], [2.47, 7.94, 9.03], [1.3, 1.93, 9.25], [4.41, 5.2, 9.28], [1.28, 11.47, 9.73], [3.65, 9.9, 9.67], [2.09, 3.23, 10.11], [3.69, 6.48, 10.25], [4.49, 0.91, 10.65], [0.92, 4.5, 10.46], [2.45, 10.63, 10.77], [0.42, 7.95, 11.1], [2.88, 2.67, 11.54], [3.24, 11.9, 11.68], [1.73, 9.46, 11.81], [2.41, 6.06, 12.13], [1.9, 0.74, 12.62], [4.23, 3.88, 12.65], [0.09, 11.12, 13.11], [3.96, 7.63, 13.34], [0.93, 5.25, 13.67], [0.69, 2.04, 13.8], [2.75, 9.23, 14.07], [0.11, 6.58, 14.46], [3.37, 0.17, 14.72], [2.24, 3.74, 14.77], [1.4, 10.7, 14.94], [4.55, 1.42, 15.21], [1.29, 7.52, 15.43], [3.61, 5.85, 15.63], [2.22, 11.95, 15.85], [3.72, 2.67, 16.12], [4.56, 9.64, 16.28], [1.04, 0.63, 16.34], [2.43, 6.79, 16.59], [0.42, 4.15, 16.98], [3.01, 11.34, 17.26], [3.25, 8.12, 17.38], [1.64, 5.74, 17.71], [2.41, 2.25, 17.95], [1.9, 9.49, 18.4], [4.23, 0.06, 18.44], [0.09, 7.3, 18.89], [3.96, 3.81, 19.13], [0.93, 1.43, 19.46], [0.69, 10.79, 19.58], [2.75, 5.41, 19.86], [0.11, 2.76, 20.25], [3.37, 8.92, 20.5], [2.24, 12.49, 20.56], [1.4, 6.88, 20.72], [4.55, 10.17, 20.99], [1.29, 3.7, 21.21], [3.61, 2.03, 21.41], [2.22, 8.13, 21.63], [3.72, 11.42, 21.9], [4.56, 5.81, 22.07], [1.04, 9.38, 22.12], [2.43, 2.97, 22.37], [0.42, 0.33, 22.77], [3.01, 7.51, 23.04], [3.25, 4.3, 23.17], [1.64, 1.92, 23.49], [2.41, 11.0, 23.73], [1.9, 5.67, 24.19], [4.23, 8.81, 24.22], [0.11, 3.55, 24.77], [4.14, 12.55, 24.99], [0.97, 10.12, 25.29], [4.55, 6.24, 24.9], [2.62, 1.48, 25.51], [0.3, 11.53, 26.13], [3.97, 4.79, 27.35], [2.44, 8.86, 26.35], [1.69, 3.21, 26.66], [4.58, 6.32, 26.61], [1.57, 12.34, 27.03], [3.85, 10.95, 27.4], [2.25, 4.52, 27.68], [4.05, 7.8, 27.34], [4.34, 2.23, 27.31], [1.64, 6.1, 27.12], [2.74, 11.93, 28.41], [0.66, 9.27, 28.42], [1.89, 4.47, 29.42], [2.75, 1.11, 28.82], [1.92, 10.73, 29.44], [1.26, 6.87, 29.42], [1.12, 2.12, 29.48], [1.41, 4.33, 42.86], [0.89, 5.9, 41.85], [4.63, 4.33, 41.0], [2.38, 5.9, 40.64], [3.19, 4.33, 39.7], [4.04, 5.9, 38.81], [1.73, 4.33, 38.39], [0.86, 5.9, 37.51], [4.62, 4.33, 36.68], [2.29, 5.9, 36.17], [3.18, 4.32, 35.34], [4.06, 5.9, 34.5], [1.75, 4.31, 34.01], [0.86, 5.88, 33.19], [4.61, 4.32, 32.34], [2.27, 5.89, 31.86], [3.2, 4.38, 30.96], [4.0, 5.98, 30.19], [1.41, 7.48, 42.86], [0.89, 9.05, 41.85], [4.63, 7.47, 41.0], [2.38, 9.05, 40.64], [3.19, 7.48, 39.7], [4.04, 9.05, 38.81], [1.73, 7.47, 38.39], [0.86, 9.05, 37.51], [4.62, 7.47, 36.68], [2.29, 9.04, 36.17], [3.18, 7.47, 35.35], [4.05, 9.04, 34.51], [1.74, 7.47, 34.03], [0.85, 9.05, 33.2], [0.03, 7.47, 32.34], [2.22, 9.05, 31.85], [3.15, 7.49, 31.1], [3.95, 9.02, 30.21], [1.41, 10.62, 42.86], [0.89, 12.19, 41.85], [4.63, 10.62, 41.0], [2.38, 12.19, 40.64], [3.19, 10.62, 39.7], [4.04, 12.19, 38.81], [1.73, 10.62, 38.39], [0.86, 12.19, 37.51], [4.62, 10.62, 36.68], [2.29, 12.19, 36.17], [3.18, 10.62, 35.34], [4.08, 12.19, 34.49], [1.74, 10.63, 34.01], [0.87, 12.19, 33.13], [4.6, 10.61, 32.35], [2.3, 12.19, 31.76], [3.16, 10.59, 31.0], [4.05, 12.07, 29.99], [1.41, 1.19, 42.86], [0.89, 2.76, 41.85], [4.63, 1.19, 41.0], [2.38, 2.76, 40.64], [3.19, 1.19, 39.7], [4.04, 2.76, 38.81], [1.73, 1.19, 38.39], [0.86, 2.76, 37.51], [4.62, 1.19, 36.68], [2.29, 2.76, 36.17], [3.19, 1.18, 35.33], [4.08, 2.75, 34.49], [1.76, 1.19, 33.98], [0.87, 2.75, 33.14], [4.59, 1.19, 32.33], [2.3, 2.77, 31.77], [3.25, 1.17, 30.89], [4.01, 2.84, 30.08]], "largest_force_eV_per_A": 0.047}, "notes_on_the_results": {"warnings": ["The Fermi level has reached r²SCAN's own conduction band, whose carriers hold it back, so the barriers are less sure. The edges are read just behind the relaxed atoms.", "The joined cell has rearranged, moving an atom of O in Ag₂GeO₃ by 1.5 Å, and another search could end elsewhere."]}, "run_times": ["structure search with the learned potential PET-MAD and D3 (168 atoms): 469 s on 16 vCPUs (AMD EPYC).", "r²SCAN+rVV10 potentials and edges of a bulk crystal in our DFT code (24 atoms): 10 s on 16 vCPUs (AMD EPYC).", "HSE06 band edges of a bulk crystal in our DFT code (24 atoms): 21 s on 60 vCPUs (AMD EPYC).", "r²SCAN+rVV10 relaxation of a slab in our DFT code, 7 runs (72 to 168 atoms): 64 to 1,119 s each on 16 vCPUs (AMD EPYC, Intel Xeon).", "r²SCAN+rVV10 single point of a slab in our DFT code, 3 runs (168 atoms): 281 to 365 s each on 60 vCPUs (AMD EPYC).", "r²SCAN+rVV10 single point of a slab in our DFT code, 4 runs (72 to 96 atoms): 74 to 879 s each on 16 vCPUs (AMD EPYC, Intel Xeon)."]}